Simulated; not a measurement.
{"property": "ideal tensile strength", "host": "Ru", "host_structure": "hcp", "load": "tension along [0 0 0 1]", "guest": "Ni on 1 of 16 Ru sites", "cell": "Ru15Ni", "series": ["The ideal strength of hcp Ru in tension along [0 0 0 1], with a guest on 1 of 16 Ru sites", "The ideal strength of hcp Ru in tension along [0 0 0 1], by its share of Ni on Ru sites"], "definition": "The crystal is stretched along [0 0 0 1], which is z, with its atoms and the other five stresses relaxed. The x axis is along [2 -1 -1 0]. The guests form an ordered, neutral superlattice, whether or not so much would dissolve. Its planes of guests can set the peak, so a random solution's strength may be quite different. The ideal strength is the first peak of the true stress against the engineering strain, along a path that keeps the cell's periodicity and the symmetry that the load leaves. It is an upper bound for a crystal with no defects, and real ones usually fail far below it.", "method": "r²SCAN, PBEsol and RPBE each relaxed the crystal and followed its own path, in VASP 6.6.1 (a patched build), in a cell of 16 atoms with 486 k-points and Methfessel–Paxton smearing of 0.2 eV. All values are from plane waves to 600 eV and the PAW datasets Ru_sv_GW and Ni_sv_GW. Stresses were corrected for the basis's Pulay stress. An optimiser of ours relaxed whatever the load's symmetry leaves free, until what was left should change the stress by about 1% or 0.02 GPa, though a point, even the peak, can be some 6% high where the crystal is about to give way. The highest point was then nudged, within that symmetry, and relaxed again more tightly. A fall of under 2% or 0.12 GPa isn't counted as a peak. The peak is the highest calculated point, so its strain can be off by half a step, and its stress can be about 2% low. The runs had no spin. With no load, the cell was also relaxed from a shake, which found nothing over 0.015 eV lower. The pure host that it's compared with was followed in the same supercell, with only the symmetry of the guest's site, so that it too can give way by a soft phonon that those allow. The pure host's path, on its own usual k-mesh, was tested near its highest stress, and further back if it was unstable there. The test took the phonons by finite displacements (Phonopy), at the 18 wavevectors of a supercell of 36 atoms with 216 k-points, and long waves in every direction from the elastic constants under that stress. It misses instabilities at other wavevectors, and any that has healed by that strain. Wavevectors are in the conventional cell's reciprocal vectors. There is no spin–orbit coupling, zero-point motion or temperature.", "known_errors": "Values of this sort haven't been checked against measurements. In a sample of cases, a finer k-mesh with less smearing moved most peaks by under 1%, but several metals' by up to 7%. Where a curve pauses, the mesh can also decide whether that pause counts as the first peak, and so change the value severalfold. Single points in a second code, our DFT code, on the same structures gave most peak stresses within 2%, and all over 1 GPa within 6%. A metal's first slope is less certain than its peak. In tests of a metal with a guest, the finer mesh moved changes from the pure host of under 20% by up to 2 percentage points, so a smaller change means little.", "doubts": ["Some of these results are doubtful; see the notes after them."], "peak_stress_GPa": {"r2SCAN": 37.3, "PBEsol": 39.8, "RPBE": 33.0}, "agreement": "The methods span 6.8 GPa, or 19% of their mean size.", "strain_at_the_peak_percent": {"r2SCAN": 10.0, "PBEsol": 11.2, "RPBE": 11.2}, "how_the_path_ends": {"r2SCAN, PBEsol and RPBE": "The stress passes through a smooth peak."}, "earlier_instability": "Whether a distortion that the path forbids sets in earlier wasn't tested. In r²SCAN, in the pure host, the path becomes unstable at about 7.2% strain and 34.7 GPa, which is 65% of its highest stress of 53.2 in its own cell, by a soft phonon at q = (0, 0.333, 0). So the guest's cell may not reach its peak either.", "pure_host_peak_stress_on_the_same_k_points_GPa": {"r2SCAN": 45.5, "PBEsol": 47.7, "RPBE": 39.8}, "change_from_the_pure_host_percent": {"r2SCAN": -17.9, "PBEsol": -16.5, "RPBE": -17.1}, "agreement_on_the_change": "The methods agree on the sign. They span 1.4 percentage points, or 8% of their mean size.", "unstrained_crystal": {"space_group": "P-6m2 (187)", "conventional_cell_to_which_the_indices_refer_as_a_mean_over_the_supercell": {"r2SCAN": {"a_ang": 2.694, "c_ang": 4.243, "gamma": 120.0}, "PBEsol": {"a_ang": 2.682, "c_ang": 4.23, "gamma": 120.0}, "RPBE": {"a_ang": 2.726, "c_ang": 4.296, "gamma": 120.0}}, "volume_that_the_guest_adds_good_to_about_1_r2SCAN_ang3": -2.4, "structure_r2SCAN": {"cell_ang": [[5.389, 0.0, 0.0], [-2.694, 4.667, 0.0], [0.0, 0.0, 8.486]], "atoms_ang": ["Ru 1.330 0.788 3.180", "Ru 0.000 1.556 5.304", "Ru 1.330 0.788 7.428", "Ru -1.348 3.888 1.061", "Ru 0.000 3.091 3.180", "Ru -1.342 3.892 5.304", "Ru 0.000 3.091 7.428", "Ru 2.694 1.557 1.061", "Ru 4.059 0.788 3.180", "Ru 2.694 1.549 5.304", "Ru 4.059 0.788 7.428", "Ru 1.348 3.888 1.061", "Ru 2.694 3.111 3.188", "Ru 1.342 3.892 5.304", "Ru 2.694 3.111 7.419", "Ni 0.000 1.556 1.061"]}}, "path_r2SCAN": {"columns": ["strain_percent", "stress_GPa", "energy_meV_per_atom", "volume_change_percent", "strain_along_x_percent", "strain_along_y_percent", "the_Ru–Ru_bond_that_stretches_most_ang"], "rows": ["0.0 | 0.01 | 0.0 | 0.0 | 0.0 | 0.0 | 2.63", "1.0 | 5.43 | 2.2 | 0.5 | -0.2 | -0.2 | 2.643", "2.5 | 13.0 | 13.6 | 1.4 | -0.6 | -0.6 | 2.665", "5.0 | 24.3 | 51.9 | 2.9 | -1.0 | -1.0 | 2.703", "7.5 | 33.4 | 110.6 | 4.5 | -1.4 | -1.4 | 2.745", "8.8 | 36.3 | 145.7 | 5.2 | -1.6 | -1.6 | 2.8", "10.0 | 37.3 | 182.8 | 5.9 | -1.9 | -1.9 | 2.882", "10.8 | 37.3 | 207.0 | 6.4 | -2.0 | -2.0 | 2.932", "12.5 | 36.7 | 256.9 | 7.3 | -2.4 | -2.4 | 3.019", "15.0 | 36.1 | 329.0 | 8.6 | -2.8 | -2.8 | 3.112"]}, "path_PBEsol_strain_percent_and_stress_GPa": "0.0 0.0; 1.0 5.61; 2.5 13.5; 5.0 25.0; 7.5 34.4; 8.8 37.6; 10.0 39.7; 11.2 39.8; 12.5 39.6; 15.0 39.0; 17.5 38.3", "path_RPBE_strain_percent_and_stress_GPa": "0.0 -0.01; 1.0 4.8; 2.5 11.5; 5.0 21.4; 7.5 29.4; 8.8 32.1; 10.0 33.0; 11.2 33.0; 12.5 32.8; 15.0 32.4; 17.5 31.5", "at_the_highest_stress_r2SCAN": {"space_group": "P-6m2 (187)", "stresses_xx_yy_zz_yz_xz_xy_GPa_tension_positive": [-0.01, -0.01, 37.3, 0.0, 0.0, 0.0], "bonds_in_the_cell_with_their_lengths_unstrained_and_here_ang": ["6 Ru–Ru: 2.63 to 2.88", "6 Ru–Ni: 2.62 to 2.86", "12 Ru–Ru: 2.63 to 2.86", "6 Ru–Ru: 2.62 to 2.71", "12 Ru–Ru: 2.64 to 2.72", "6 Ru–Ru: 2.63 to 2.70", "3 Ru–Ru: 2.68 to 2.67", "5 more sets", "6 Ru–Ru: 2.73 to 2.66", "3 Ru–Ru: 2.70 to 2.62", "3 Ru–Ru: 2.71 to 2.62"], "structure": {"cell_ang": [[5.289, 0.0, 0.0], [-2.644, 4.58, 0.0], [0.0, 0.0, 9.335]], "atoms_ang": ["Ru 1.315 0.767 3.586", "Ru 0.000 1.527 5.834", "Ru 1.315 0.767 8.083", "Ru -1.309 3.824 1.167", "Ru 0.000 3.046 3.586", "Ru -1.333 3.810 5.834", "Ru 0.000 3.046 8.083", "Ru 2.644 1.511 1.167", "Ru 3.973 0.767 3.586", "Ru 2.644 1.539 5.834", "Ru 3.973 0.767 8.083", "Ru 1.309 3.824 1.167", "Ru 2.644 3.053 3.382", "Ru 1.333 3.810 5.834", "Ru 2.644 3.053 8.287", "Ni 0.000 1.527 1.167"]}}, "notes_on_the_results": {"doubts": ["At the highest stress, r²SCAN has a state with moments of up to 0.25 μB that is 1.2 meV an atom lower. On the same structure its stress is about 36.3 GPa, against 37.3 without spin."]}, "run_times": ["r²SCAN relaxation of the crystal, in VASP, 2 runs (2 atoms): 38 to 491 s each on 16 vCPUs (AMD EPYC).", "r²SCAN relaxations of the crystal with its guest, in VASP (16 atoms): 3,952 s on 32 vCPUs (Intel Xeon).", "r²SCAN relaxations along the path, in VASP, 13 runs (16 atoms): 1,212 to 2,294 s each on 32 vCPUs (AMD EPYC, Intel Xeon).", "r²SCAN relaxations along the path, in VASP (2 atoms): 994 s on 16 vCPUs (AMD EPYC).", "r²SCAN phonons and stiffness of the unstrained crystal, in VASP (36 atoms): 9,406 s on 32 vCPUs (AMD EPYC).", "r²SCAN phonons and stiffness of the strained crystal, in VASP, 4 runs (36 atoms): 5,567 to 13,178 s each on 32 vCPUs (AMD EPYC, Intel Xeon).", "r²SCAN relaxation of the crystal, in VASP (16 atoms): 401 s on 32 vCPUs (Intel Xeon).", "r²SCAN single point at the peak, and a trial of moments, in VASP (16 atoms): 1,940 s on 32 vCPUs (AMD EPYC).", "PBEsol relaxation of the crystal, in VASP, 2 runs (16 atoms): 425 to 782 s each on 32 vCPUs (AMD EPYC).", "PBEsol relaxations along the path, in VASP, 9 runs (16 atoms): 1,251 to 2,041 s each on 32 vCPUs (AMD EPYC).", "RPBE relaxation of the crystal, in VASP, 2 runs (16 atoms): 313 to 952 s each on 32 vCPUs (AMD EPYC).", "RPBE relaxations along the path, in VASP, 10 runs (16 atoms): 1,304 to 2,048 s each on 32 vCPUs (AMD EPYC, Intel Xeon)."]}